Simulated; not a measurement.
{"property": "nucleation of a metal on a surface: a small cluster, flat against heaped", "metal": "Rh", "atoms": 6, "substrate": "bare β-Si₃N₄(0001)", "series": ["Rh clusters on bare β-Si₃N₄(0001), by the number of atoms", "Clusters of 6 atoms on bare β-Si₃N₄(0001), by the metal", "Clusters of 6 Rh atoms, by the substrate"], "slab": "The slab was cut from the bulk crystal, with five atomic planes. Its lowest layers are held at the bulk's places, and their cut bonds are capped with H. Its top was annealed with the learned potential PET-MAD-S 1.6, and r²SCAN+rVV10 then chose among several forms. Its cell has 123 atoms. This is the cleaved face, whose threefold Si and twofold N atoms have states in the gap. The crystal's own narrow channels run straight through the slab, to its held back. So a structure in which the slab's atoms have moved far can count some of that gain as binding.", "method": "Plane-wave PAW DFT, with a dipole correction, a 2×2 k-mesh and 0.03 eV of Gaussian smearing, from which the energies are extrapolated to none. r²SCAN+rVV10 (cutoff 510 eV) chose the structures. PBEsol (510 eV) and rev-vdW-DF2 (510 eV) relaxed those again wherever they give a value, with no wider search. All are on r²SCAN+rVV10's lattice. HSE06+D3(BJ) (510 eV) gives single points on r²SCAN+rVV10's structures. In the DFT code each final energy had a search for lower electronic states with collinear spins, which doesn't try every magnetic order. There is no spin–orbit, zero-point or thermal term, and no vibrations were calculated. The free atom is in each method's lowest state, which needn't be the real atom's.", "search": "The learned potentials PET-MAD-S v1.6.0 and PET-OMat-S v1.0.0 (with D3) and a third one relaxed 610 random, grown and altered starts, and any that split or came within 4.3 Å of its periodic image was dropped. r²SCAN+rVV10 at 450 eV on a 1×1 k-mesh shifted off Γ began to relax 21 of their low structures, and went on with 4, of which 3 had the full settings. A potential also chose some of the relaxations' steps, but every structure here ends on DFT's own forces (at most 0.06 eV/Å, or 0.08 in the other relaxed methods).", "definitions": "A cluster is heaped if an atom sits on top of others, or stands over 1.2 Å above one and clearly further from the slab, so an upright one counts. Any other is called flat, and can be tilted, puckered or even three-dimensional. Either may be a saddle. One under which a bond of the slab has parted counts apart, as reacted. Reactions, alloying and defects weren't searched for. But for their difference, the energies are of the lower of flat and heaped, and a positive binding is a gain.", "known_errors": "This method missed our own marks against measurements. In r²SCAN+rVV10, dimers' binding on metals had a median error of 47% (0.09 eV; always guessing the measured median gives 34%), too strong in 6 of 14, with the right sign in 10 of 11 changes over 0.1 eV. Lone atoms' binding, nearly all on metals, had a median error of 26% (0.53 eV; always guessing the measured median gives 15%), too strong in 21 of 26, with the right sign in 48 of 62 changes over 0.1 eV. Whether the flat cluster of six is the lower gave the observed wetting in 50 of 59 pairs, and wrongly said 'wets' in 9 and 'does not wet' in 0, while guessing that metals alone are wetted gets 50. No nitride, silica or passivated face was among these. A search of twice the effort from another seed, on 25 random pairs of this sort, ended over 0.1 eV lower for 8 of 129 structures and as much higher for 1 (by at most 1.2 eV, or 11% of that one's binding against free atoms). It found 6 forms that the first hadn't, and missed 3. With a denser mesh (and a metal one layer thicker) or a wider sheet, the binding per atom of 12 clusters of four against free atoms moved by at most 0.09 eV (2%). Heaped less flat moved by at most 0.11 eV (10% of its mean size), but for one case whose new search missed the lowest heap, by 2.0 eV.", "doubts": ["Some of these results are doubtful; see the notes after them."], "energies_eV": {"heaped less flat, for the whole cluster (positive if flat is lower)": {"r²SCAN+rVV10": 1.16, "PBEsol": 0.9, "rev-vdW-DF2": 0.91, "HSE06+D3(BJ)": 1.34}, "binding per atom, against lone adatoms": {"r²SCAN+rVV10": 0.09, "PBEsol": 0.04, "rev-vdW-DF2": 0.12, "HSE06+D3(BJ)": 0.08}, "binding of the last atom, against a lone adatom": {"r²SCAN+rVV10": 0.03, "PBEsol": -0.12}, "energy per atom over the bulk metal": {"r²SCAN+rVV10": 0.65, "PBEsol": 0.76, "rev-vdW-DF2": 0.66}, "binding per atom, against free atoms": {"r²SCAN+rVV10": 5.14, "PBEsol": 5.92, "rev-vdW-DF2": 5.45, "HSE06+D3(BJ)": 4.7}, "binding against two clusters, of 4 and 2 atoms": {"r²SCAN+rVV10": -0.11, "PBEsol": -0.14, "rev-vdW-DF2": -0.14, "HSE06+D3(BJ)": -0.09}, "binding against two clusters, of 3 and 3 atoms": {"r²SCAN+rVV10": -1.03, "PBEsol": -0.61, "rev-vdW-DF2": -0.75}}, "agreement_on_the_sign": {"heaped less flat, for the whole cluster (positive if flat is lower)": "all 4 methods agree", "binding per atom, against lone adatoms": "too close to tell, as a value is within 0.04 eV of zero"}, "reacted_over_the_lowest_intact_in_r²SCAN+rVV10_eV": -0.33, "structures_in_r²SCAN+rVV10": {"surface_cell_ang": [[13.16, 0.0], [-6.58, 11.4]], "flat": {"shape": "planar", "raised_atoms": 0, "distances_between_neighbours_ang": [2.58, 2.61, 2.63, 2.63, 2.64, 2.95], "each_atom's_nearest_in_the_slab_ang": ["N 1.96", "N 1.97", "N 2.08, N 2.32", "N 2.13, N 2.13, Si 2.39", "N 1.99, Si 2.29", "N 1.99, Si 2.29"], "heights_over_the_clean_slab's_highest_atom_but_H_ang": [1.2, 1.05, 0.59, 0.4, 1.2, 1.17], "largest_move_of_a_slab_atom_but_H_ang": 0.47, "bader_charge_e": -0.28, "atoms'_Hirshfeld_moments_muB": [-0.3, -0.3, 1.4, 0.9, -0.5, 0.4], "moment_of_the_cell_muB": 2.0, "highest_filled_and_lowest_empty_level_on_the_mesh_from_the_vacuum_eV": [-4.62, -4.12], "binding_within_the_cluster_lifted_off_and_frozen_eV": 10.06, "binding_of_that_frozen_cluster_to_the_slab_eV": 20.75, "distance_to_its_periodic_image_ang": 6.2, "atoms_from_its_middle_ang": ["Rh 1.10 3.03 0.27", "Rh 1.74 0.50 0.11", "Rh 0.27 -1.63 -0.35", "Rh -4.74 -2.11 -0.54", "Rh 3.87 2.02 0.27", "Rh -2.24 -1.80 0.24"], "nearest_slab_atoms_ang": ["N 1.91 4.08 -1.17", "N 0.29 0.26 -1.20", "N -2.02 -3.14 -1.23", "N 4.50 0.76 -1.14", "N -4.53 -0.11 -1.22", "N -6.28 -3.41 -1.24", "Si 3.35 -0.52 -1.11", "Si -2.82 -0.08 -1.15", "Si 3.61 3.81 -1.13", "Si -0.37 1.91 -1.10", "N 0.09 -2.09 -2.62", "Si -7.01 -1.91 -1.26", "N 1.95 -3.38 -1.13", "Si 0.80 -0.49 -2.70", "Si -3.28 -4.32 -1.16", "Si -1.65 -2.28 -2.67", "Si 1.07 -3.54 -2.58", "Si 1.00 4.12 -2.62", "Si 4.96 1.54 -2.60", "N -6.68 -1.00 -2.69", "N 2.50 -0.68 -2.66", "N 0.01 2.68 -2.64", "N 4.20 3.11 -2.64", "N -2.26 -0.68 -2.70", "Si -5.86 -4.31 -2.62", "Si -5.51 0.28 -2.59", "N -4.14 -4.53 -2.66"]}, "heaped": {"shape": "three-dimensional", "raised_atoms": 1, "distances_between_neighbours_ang": [2.44, 2.46, 2.47, 2.62, 2.98, 3.0, 3.04], "each_atom's_nearest_in_the_slab_ang": ["N 2.00", "N 1.98", "N 2.10, N 2.18, Si 2.31", "N 2.03, N 2.25, Si 2.28", "N 1.99", "Si 3.05, N 3.12"], "heights_over_the_clean_slab's_highest_atom_but_H_ang": [1.0, 1.18, 0.76, 0.31, 1.07, 2.51], "largest_move_of_a_slab_atom_but_H_ang": 0.5, "bader_charge_e": -0.19, "atoms'_Hirshfeld_moments_muB": [0.9, 0.3, -0.6, 0.5, 0.0, 0.7], "moment_of_the_cell_muB": 2.0, "highest_filled_and_lowest_empty_level_on_the_mesh_from_the_vacuum_eV": [-4.84, -4.3], "binding_within_the_cluster_lifted_off_and_frozen_eV": 10.42, "binding_of_that_frozen_cluster_to_the_slab_eV": 19.23, "distance_to_its_periodic_image_ang": 6.4, "atoms_from_its_middle_ang": ["Rh 0.75 2.12 -0.14", "Rh 0.52 -0.49 0.04", "Rh -2.21 -1.66 -0.38", "Rh -4.98 -2.65 -0.83", "Rh 3.78 1.92 -0.07", "Rh 2.15 0.76 1.37"], "nearest_slab_atoms_ang": ["N -0.87 -0.23 -1.34", "N 3.56 0.45 -1.39", "N 1.10 3.67 -1.37", "N -3.13 -3.22 -1.43", "N -6.98 -3.55 -1.38", "Si -4.11 -4.70 -1.34", "Si 2.38 -0.78 -1.25", "Si 2.80 3.53 -1.36", "Si -3.72 -0.26 -1.42", "Si -1.22 1.54 -1.29", "N -5.40 -0.31 -1.39", "Si -2.57 -2.52 -2.92", "N -3.18 -0.92 -2.96", "Si 4.05 1.23 -2.83", "N -0.85 -2.46 -2.90", "N 3.33 2.81 -2.87", "N 5.81 3.73 -1.34", "N -4.99 -4.89 -2.84", "Si -0.19 -0.88 -2.85", "N 1.55 -0.95 -2.82", "N -0.88 2.38 -2.81", "Si -8.03 -2.30 -1.63", "Si 0.13 3.81 -2.78", "Si -6.71 -4.57 -2.76", "N -3.02 1.38 -1.13"]}, "reacted": {"shape": "three-dimensional", "distances_between_neighbours_ang": [2.54, 2.54, 2.55, 2.63, 2.74, 2.97], "each_atom's_nearest_in_the_slab_ang": ["N 1.96, Si 2.24", "N 1.99, Si 2.29", "N 2.01", "N 1.99, N 2.17, N 2.18, Si 2.28", "N 1.97", "N 1.89"], "heights_over_the_clean_slab's_highest_atom_but_H_ang": [1.2, 1.04, 0.71, -0.06, 1.07, 1.13], "slab_bonds_parted": {"N–Si": 1, "Si–Si": 1}, "largest_move_of_a_slab_atom_but_H_ang": 1.24, "bader_charge_e": -0.53, "atoms'_Hirshfeld_moments_muB": [0.0, 0.1, 1.0, -0.1, 0.0, 0.0], "moment_of_the_cell_muB": 2.0, "highest_filled_and_lowest_empty_level_on_the_mesh_from_the_vacuum_eV": [-4.55, -4.12], "distance_to_its_periodic_image_ang": 5.0, "atoms_from_its_middle_ang": ["Rh 4.93 2.70 0.35", "Rh 2.74 1.43 0.19", "Rh 1.19 -0.67 -0.14", "Rh -3.32 -2.33 -0.91", "Rh -4.23 -0.26 0.23", "Rh -1.32 -0.87 0.28"], "nearest_slab_atoms_ang": ["N -1.34 -2.19 -1.08", "N 5.48 1.52 -1.11", "N -3.63 1.06 -1.10", "N 1.25 1.10 -1.08", "N -3.31 -3.71 -2.58", "N -5.46 -2.63 -1.18", "Si 4.57 4.44 -1.02", "Si -1.91 0.83 -1.07", "Si -2.81 -4.55 -1.09", "Si 4.29 0.29 -1.04", "Si -5.98 -1.03 -1.07", "N 0.95 -1.27 -2.41", "Si 1.71 0.31 -2.59", "Si -5.10 -3.48 -2.58", "N 2.92 -2.59 -1.05", "Si 0.54 2.71 -1.00", "Si -0.80 -1.42 -2.54", "N -1.39 0.19 -2.61", "Si 5.89 2.33 -2.56", "Si -4.59 1.16 -2.54", "N 3.41 0.14 -2.57", "N 5.08 3.86 -2.58", "N -5.68 -0.19 -2.59", "Si 1.98 -2.71 -2.45"]}}, "states_in_HSE06+D3(BJ)": {"flat": {"moment_of_the_cell_muB": 2.0, "highest_filled_and_lowest_empty_level_on_the_mesh_from_the_vacuum_eV": [-5.01, -3.57]}, "heaped": {"moment_of_the_cell_muB": 2.0, "highest_filled_and_lowest_empty_level_on_the_mesh_from_the_vacuum_eV": [-5.1, -4.02]}, "clean slab": {"band_edges_from_the_vacuum_on_a_3x3_mesh_through_Gamma_eV": [-6.75, -3.02]}, "D3's_part_of_heaped_less_flat_which_can_jump_with_coordination_eV": 0.13}, "lone_adatom": {"binding_against_the_free_atom_eV": {"r²SCAN+rVV10": 5.04, "PBEsol": 5.88, "rev-vdW-DF2": 5.33, "HSE06+D3(BJ)": 4.61}, "in_r²SCAN+rVV10": {"each_atom's_nearest_in_the_slab_ang": ["N 2.05, N 2.31"], "heights_over_the_clean_slab's_highest_atom_but_H_ang": [0.3], "largest_move_of_a_slab_atom_but_H_ang": 0.36, "bader_charge_e": 0.24, "atoms'_Hirshfeld_moments_muB": [0.9], "moment_of_the_cell_muB": 1.0, "highest_filled_and_lowest_empty_level_on_the_mesh_from_the_vacuum_eV": [-5.86, -4.64]}}, "free_atom's_unpaired_electrons": {"r²SCAN+rVV10": 3.0, "PBEsol": 3.0, "rev-vdW-DF2": 3.0, "HSE06+D3(BJ)": 3.0}, "bulk_metal_cohesive_energy_eV": {"r²SCAN+rVV10": 5.79, "PBEsol": 6.67, "rev-vdW-DF2": 6.11}, "clean_slab_in_r²SCAN+rVV10": {"band_edges_from_the_vacuum_on_a_3x3_mesh_through_Gamma_eV": [-6.19, -3.34]}, "other_runs": "Those of the lone adatom, the clean slab and the other references are in this pair's record of two atoms, and each smaller cluster's in its own.", "notes_on_the_results": {"doubts": ["With 6 Rh a learned potential gave a lower structure that came too near its periodic image, such as an endless chain, so a larger cell may hold a lower and longer shape.", "With 6 Rh a reacted structure lies lower in r²SCAN+rVV10, so the intact ones that the energies use are only metastable.", "The program questioned the state or energy of the flat cluster in r²SCAN+rVV10 (unconfirmed_state)."]}, "run_times": ["relaxations with a learned potential, and not DFT, 5 runs (129 atoms): 1 to 25 s each on one shared H100.", "search for a cluster's structures on the learned potential PET-MAD-S v1.6.0 (129 atoms): 1,723 s on 8 vCPUs (AMD EPYC).", "search for a cluster's structures on the learned potential PET-OMat-S v1.0.0 (129 atoms): 1,106 s on 8 vCPUs (AMD EPYC).", "r²SCAN+rVV10 points of a first look at a cluster, in the DFT code, 8 runs (129 atoms): 133 to 529 s each on 8 vCPUs (AMD EPYC, Intel Xeon).", "r²SCAN+rVV10 points of a first look at a cluster (first steps chosen on PET-MAD-S v1.6.0, corrected to them), in the DFT code, 5 runs (129 atoms): 168 to 372 s each on 8 vCPUs (AMD EPYC, Intel Xeon).", "r²SCAN+rVV10 points of a first look at a cluster (first steps chosen on PET-OMat-S v1.0.0, corrected to them), in the DFT code, 8 runs (129 atoms): 198 to 491 s each on 8 vCPUs (AMD EPYC, Intel Xeon).", "r²SCAN+rVV10 points that relax a cluster (first steps chosen on PET-MAD-S v1.6.0, corrected to them), in the DFT code, 2 runs (129 atoms): 166 to 264 s each on 8 vCPUs (Intel Xeon).", "r²SCAN+rVV10 points that relax a cluster (first steps chosen on PET-OMat-S v1.0.0, corrected to them), in the DFT code, 2 runs (129 atoms): 408 to 711 s each on 8 vCPUs (Intel Xeon).", "r²SCAN+rVV10 points that relax a cluster, with the search for lower states (first steps chosen on PET-MAD-S v1.6.0, corrected to them), in the DFT code, 2 runs (129 atoms): 652 to 1,483 s each on 16 vCPUs (AMD EPYC).", "r²SCAN+rVV10 points that relax a cluster, with the search for lower states (first steps chosen on PET-OMat-S v1.0.0, corrected to them), in the DFT code (129 atoms): 287 s on 16 vCPUs (AMD EPYC).", "PBEsol points that relax a cluster, with the search for lower states (first steps chosen on PET-MAD-S v1.6.0, corrected to them), in the DFT code, 2 runs (129 atoms): 625 to 728 s each on 16 vCPUs (AMD EPYC, Intel Xeon).", "rev-vdW-DF2 points that relax a cluster, with the search for lower states (first steps chosen on PET-MAD-S v1.6.0, corrected to them), in the DFT code, 2 runs (129 atoms): 383 to 724 s each on 16 vCPUs (AMD EPYC, Intel Xeon).", "HSE06+D3(BJ) single point of a cluster on its slab, with the search for lower states, in the DFT code, 2 runs (129 atoms): 80 to 181 s each on one H200.", "r²SCAN+rVV10 single points of a cluster lifted off its slab, with the search for lower states, in the DFT code, 2 runs (6 atoms): 1,516 to 2,524 s each on 8 vCPUs (AMD EPYC, Intel Xeon)."]}